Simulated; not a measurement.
{"series": "Crystals of Br and Nb", "what_changes": "the composition, and with it the structure", "about": "These values are gathered from the members' own records, and the series may have further members that aren't given here. A pair of members is compared in the methods that have both. The methods disagree on it if two put it in opposite orders, each by more than any stated margin, and it's otherwise too close to tell if one is within that margin. Signs are counted likewise. A percentage is null where the mean size is within the margin. Agreement between methods doesn't show that they're right.", "quantities": [{"quantity": "the static energy of formation from the elements, in eV an atom", "methods_and_checks": ["Plane-wave PAW DFT, with no Hubbard U or spin–orbit coupling. rev-vdW-DF2 made the structures, and the other functionals are single points on those. Each energy had a search for lower electronic states, and is extrapolated to no smearing. optB88-vdW is close kin to rev-vdW-DF2, so their agreement shows little, and RPBE has no dispersion, which leaves layered and molecular crystals strained or unbound. Br is counted from the free molecule. This sort of solid hasn't been checked against measurements here."], "members": [{"member": "NbBr5 in Pnma (62)", "rev-vdW-DF2": -1.138, "r²SCAN+rVV10": -1.267, "optB88-vdW": -1.219, "RPBE": -0.859}, {"member": "NbBr4 in C2/m (12)", "rev-vdW-DF2": -1.165, "r²SCAN+rVV10": -1.306, "optB88-vdW": -1.244, "RPBE": -0.872}, {"member": "Nb3Br8 in R-3m (166)", "rev-vdW-DF2": -1.191, "r²SCAN+rVV10": -1.349, "optB88-vdW": -1.261, "RPBE": -0.88}], "agreement": {"margin": 0.01, "all methods": {"on_each_member's_sign": {"agree": 3, "disagree": 0}, "on_each_pair's_order": {"agree": 2, "disagree": 0, "too_close_to_tell": 1}}, "r²SCAN+rVV10 against rev-vdW-DF2": {"on_each_member's_sign": {"agree": 3, "disagree": 0}, "on_each_pair's_order": {"agree": 3, "disagree": 0}, "mean_difference": -0.143, "mean_absolute_difference_as_percent_of_the_mean_size": 12.2, "mean_absolute_difference_in_changes_between_members_as_percent_of_their_mean_size": 54.7}, "optB88-vdW against rev-vdW-DF2": {"on_each_member's_sign": {"agree": 3, "disagree": 0}, "on_each_pair's_order": {"agree": 3, "disagree": 0}, "mean_difference": -0.0767, "mean_absolute_difference_as_percent_of_the_mean_size": 6.6, "mean_absolute_difference_in_changes_between_members_as_percent_of_their_mean_size": 20.8}, "RPBE against rev-vdW-DF2": {"on_each_member's_sign": {"agree": 3, "disagree": 0}, "on_each_pair's_order": {"agree": 2, "disagree": 0, "too_close_to_tell": 1}, "mean_difference": 0.294, "mean_absolute_difference_as_percent_of_the_mean_size": 25.3, "mean_absolute_difference_in_changes_between_members_as_percent_of_their_mean_size": 60.4}}}]}